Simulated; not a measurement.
{"formula": "LaNiIrGe2", "space_group": "P4/nmm", "property": "orbital make-up of the electronic states", "method": {"name": "r²SCAN, with Löwdin's projections of the states", "program": "our DFT code", "known_error": "In our tests on 61 crystals, our DFT code and VASP agreed within 0.05 eV on a centre and 1 point on a share nine times in ten, but another choice of orbitals often changes a share by 10 to 60% of itself, and typically moves a centre by 0.1 eV, or by 0.3 for an early metal's d and 0.7 for a metal's p."}, "notes": ["Our DFT code projects the states on free atoms' orbitals, made orthogonal by Löwdin's method, and our own script averages over energy, so counts and shares are approximate.", "A shell's centre is the mean energy of the middle 80% of its filled states, over all its element's atoms, and its marks are the means around their 10% and 90% points. Its count includes its share of the bonds, so a formally empty shell has one too.", "Energies are from the Fermi level, and states are counted down to −12 eV, or −17 for La 5d, Ge 4s and Ge 4p. A shell may have gaps between its marks, so its centre is a mean and needn't be a level. Weight in a distant band can pull a mark far out, and the centre too.", "Densities of states are of both spins, and are converged to about 5%, except beside narrow peaks and in dips. Those at the Fermi level are averaged over about 0.1 eV, so beside a steep edge they take in its tail.", "The rest of the states lies in shells that aren't named, such as most elements' outer s, or in no orbital, as between the atoms. Most metals' empty p shells aren't projected on, so their neighbours' counts and shares take in part of that weight.", "The d shell of La is wide enough to take in part of the neighbours' states, so its weight in the filled states and at the Fermi level can be too high.", "The f shell of La is empty in the free atom, so its count is mixed in from other states, and its weight in the filled states and at the Fermi level depends much on the projection.", "These states are calculated without spin–orbit coupling, which would split Ir 5d."], "structure": {"origin_choice": 2, "cell": {"a": 4.21, "c": 9.97}, "sites": [["La", "2c", 0.25, 0.25, 0.26], ["Ni", "2c", 0.25, 0.25, 0.6204], ["Ir", "2a", 0.75, 0.25, 0], ["Ge", "2b", 0.75, 0.25, 0.5], ["Ge", "2c", 0.25, 0.25, 0.8642]], "relaxed_in": "r²SCAN", "starting_structure": "a guess, made by putting other elements into another crystal's structure, and relaxing or resizing it with learned potentials"}, "values": {"filled_shells": {"La 5d": {"electrons_per_atom": 2.2, "centre_eV": -3.01, "lower_mark_eV": -8.6, "upper_mark_eV": -0.5}, "La 4f": {"electrons_per_atom": 0.2, "centre_eV": -2.05, "lower_mark_eV": -5.4, "upper_mark_eV": -0.4}, "Ni 3d": {"electrons_per_atom": 8.9, "centre_eV": -2.09, "lower_mark_eV": -3.4, "upper_mark_eV": -1.1}, "Ir 5d": {"electrons_per_atom": 8.0, "centre_eV": -3.08, "lower_mark_eV": -5.4, "upper_mark_eV": -1.3}, "Ge 4s": {"electrons_per_atom": 1.4, "centre_eV": -9.12, "lower_mark_eV": -10.7, "upper_mark_eV": -4.0}, "Ge 4p": {"electrons_per_atom": 2.9, "centre_eV": -3.6, "lower_mark_eV": -7.0, "upper_mark_eV": -0.9}}, "states_at_the_fermi_level_per_eV_per_atom": 0.36, "mean_states_per_eV_per_atom_in_ranges_from_the_fermi_level": {"−1.5 to 0 eV": 0.65, "−0.3 to 0 eV": 0.35, "0 to 0.3 eV": 0.43, "0 to 1.5 eV": 0.42}, "shares_at_the_fermi_level_percent": {"La 5d": 27, "Ge 4p": 24, "Ni 3d": 21, "Ir 5d": 15, "Ge 4s": 3, "La 4f": 3, "the rest": 6}, "states_at_the_fermi_level_per_eV_per_atom_of_its_element": {"La 5d": 0.5, "La 4f": 0.057, "Ni 3d": 0.38, "Ir 5d": 0.27, "Ge 4s": 0.031, "Ge 4p": 0.22}}, "ground_state": {"method": "r²SCAN", "program": "our DFT code", "energy_above_hull_meV_per_atom": 0, "magnetic_order": "none"}, "notes_on_the_results": {"notes": ["Within 1.5 eV of the Fermi level the density of states, per eV and atom and averaged over about 0.1 eV, is highest (0.92) at −1.40 eV. Within 1.5 eV of the Fermi level it is lowest (0.25) at +1.05 eV."]}, "run_times": {"this_property": ["Our DFT code, r²SCAN single point with density of states (10 atoms, 324 k-points, 1,792-point k-mesh for the density of states): 21 s on 16 vCPUs (AMD EPYC)."]}}